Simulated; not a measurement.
{"film": "amorphous Ga–Zn oxide (Ga:Zn = 1:1)", "defect": "one H in an oxygen vacancy", "series": "Single H atoms in oxygen vacancies in amorphous Ga–Zn oxide (Ga:Zn = 1:1), from site to site", "method": "Plane-wave PAW DFT in our DFT code, at the one k-point (¼, ¼, ¼) and at the film's own fixed lattice. r²SCAN found the structures, with the middle of a smooth cutoff at 330 eV in the searches and then at 540 eV. HSE06, DD-PBE0 and HISS are single points at those structures, at 510 eV. DD-PBE0 has 1/ε∞ = 0.306 of exact exchange, by the film's calculated ε∞, and HISS is a double range-separated hybrid. An even number of electrons was relaxed without spin, and then tested for a lower magnetic state in r²SCAN, but in the hybrids only at saddles with a narrow gap. \"HSE06, relaxed\" is no single point, but has each structure converged again in HSE06. At each charge DFT relaxed starting structures about the site, and for a full shell that stayed there a learned potential proposed more. The lowest form at the site was taken, which needn't be the lowest in the cell. Where hops were searched, it then settled, step by step, into any lower minimum that it reaches with its electrons kept, either over less than 0.2 eV or, if that minimum is no hop away, by a way no higher than its lowest hop. Values are for the settled form unless they say otherwise. Only forms with the H on metal were searched, and a hydroxyl beside trapped electrons may lie lower. Further electrons count as the defect's if a metal within 4.2 Å of the H has a good share of them, so their trap may be a new bond beside it. Some starts at −1 moved metals or an O by 1 to 3 Å to make room for one, and how fast such a form arises is unknown. The learned potential followed up only the first round of those starts, and only where that gave a new or lower form. A hop moves an O or H by over 1.5 Å to another site, or changes what an H is bonded to. It keeps any trapped electrons at every minimum and saddle on its way, and in r²SCAN has a barrier back of at least 0.15 eV. Its barrier is r²SCAN's highest saddle over the start, with no zero-point energy or correction for images. Where it has several, those within 0.1 eV of that one were tested too, and some lower ones, as where its prefactor is large. Its rate adds the waiting time over any of them that lengthens the wait by a quarter or more in some method. An untested one may still be the slowest. A rate is along that one way, and counts no time in any minimum but the start. A hop's end may fall further. A single hop may be undone, so these aren't the activation energies of diffusion. Climbing-image nudged elastic bands (NEBs) ran towards the likeliest neighbouring minima. A saddle was sought at each hump, and any that converged was relaxed down both sides, until saddles, or NEBs with no hump, joined the two ends, or a few rounds had run. The lowest hops found are given, with each sort of end in turn. Rates are from harmonic transition-state theory with quantum modes and no thermal expansion, times Skodje and Truhlar's tunnelling factor for a parabolic barrier. A prefactor is one saddle's rate divided by exp(−barrier/kT), so it includes the zero-point energy, which the barrier leaves out. Every method's rate has r²SCAN's prefactor, in which any other mode within 15 cm⁻¹ of zero counts as 15. The modes are the whole cell's, at the lower cutoff. Structures and charges are r²SCAN's. In, Ga and Zn count as bonded to O within 2.65, 2.35 and 2.5 Å, and to H within 2.45, 2.2 and 2.25. A bond to O is broken or made if it passes that by 0.15 Å on both sides. Coordinates are in Å from the O, the vacant site, the H or the middle of two H.", "film's_making": "The film is modelled by 8 cubic, periodic and stoichiometric cells of 162 atoms, with no surface and no hydrogen of their own. A learned potential cooled each from a melt, at 10 K/ps from 1,900 to 700 K, at no pressure. r²SCAN relaxed the cells to zero pressure, though a cube keeps a shear stress of about 1 GPa, and aged them: it put a vacancy (neutral, and +2) or a proton at each O, or a hydride beside each metal atom, relaxed, undid that and relaxed again, and kept any form that was over 0.04 eV lower with no O–O or metal–metal bond. A wider search can still find lower ones. A sputtered or ALD film isn't made so, and its structure may differ.", "known_errors": "At 34 sites r²SCAN's search was repeated with twice the effort and another seed. Of their 50 lowest barriers, 37 stayed within 0.05 eV. The rest moved by a median of 24%, and three several-fold, mostly as the defect began in another form. At the full cutoff and with opposite finite differences, 12 hops' r²SCAN prefactors moved by 0.08 of a decade (root mean square; 20%), but the harmonic approximation itself wasn't tested. Converged again in cells eight times as large, in r²SCAN at the lower cutoff, 61 barriers moved by 0.10 eV (root mean square; 12% of their mean), and most where the defect rearranges the film widely. Nine more had saddles whose filled level lay over r²SCAN's conduction edge or within 0.3 eV of it, and at least four of those ionised. Even with their electrons kept at the defect, the nine fell by 25% on average (17% in HSE06 at those structures), and two by over 75%. At the same structures, 31 r²SCAN barriers differed in VASP by 0.05 eV (root mean square; 6%). Against the RPA at the same structures, 36 barriers of defects with H were on average 12% lower in r²SCAN, and 7 to 8% in HSE06 and DD-PBE0, while HISS's scattered by 12%. For 24 of bare vacancies, the root mean square difference was 5% in HSE06 and DD-PBE0, 10% in r²SCAN and 14% in HISS.", "lab_check": "We found no measured barrier or rate that is known to be this defect's, so these values are unchecked. Models of films' anneals and transistors' drift that were built on like calculations have missed their tests against measurements.", "cell": {"atoms": "Ga36 Zn36 O90", "side_Å": 12.64, "film's_density_g/cm³": 5.17}, "site": "cell 4, site 106 (GaZn2), an O that was chosen at random, apart from its cell's others", "charges": [{"charge": "+1", "start": {"vacant_O_site_in_the_perfect_film": {"its_metals_(and_how_many_O_each_has)": "Ga at 1.84 Å (4 O), Zn at 1.90 Å (4 O), Zn at 1.92 Å (5 O)", "Bader_charge_e": -1.31, "electron's_potential_energy_over_the_mean_at_O_eV": 0.12}, "hydrogen_is": "H on metal", "hydrogen": [{"nearest_O_Å": 2.903, "its_metals": "Zn at 1.67 Å (4 O), Zn at 1.68 Å (3 O)", "Bader_charge_e": -0.42}]}, "search": "36 relaxations at neighbouring places, 18 NEBs and 20 saddles", "hops": [{"hop": "from H on metal to a hydroxyl", "saddles_on_the_way": 1, "H_moves_Å": [1.6], "film's_change": {"furthest_move": "O by 0.60 Å", "move_over_0.5_Å": "1 O and 1 Zn", "bonds_broken": "2 Zn–O", "bonds_made": "1 Zn–O"}, "saddle": {"its_unstable_mode_moves_most": "H", "hydrogen": [{"nearest_O_Å": 1.394, "next_O_Å": 2.92, "between_those_O_Å": 2.84, "nearest_O's_metals": "Ga at 1.82 Å (4 O), Ga at 1.87 Å (4 O)", "its_metals": "Zn at 1.96 Å (3 O), Zn at 1.99 Å (3 O)", "Bader_charge_e": 0.07}], "atoms_within_3.5_Å_of_the_moving_H_xyz": "H 0.00 0.00 0.00; O -0.99 0.44 0.88; Zn 0.01 -1.40 -1.36; Zn 1.89 0.13 -0.63; Ga -0.40 2.08 1.39; Ga -2.50 -0.65 0.79; O -0.09 2.91 -0.20; O -1.67 -2.26 0.77; O -1.79 -1.35 -2.14; O 1.17 2.06 2.34; Ga 0.27 2.68 -2.00", "imaginary_wavenumber_cm⁻¹": 1255}, "end": {"hydrogen_is": "a hydroxyl", "hydrogen": [{"nearest_O_Å": 0.988, "next_O_Å": 2.6, "between_those_O_Å": 2.79, "nearest_O's_metals": "Ga at 1.90 Å (4 O), Ga at 1.97 Å (4 O)", "Bader_charge_e": 0.56}], "trapped_electrons": {"of_the_highest_filled_level": "Zn with 3 O has 24% (and gains 0.62 e), Zn with 3 O has 21% (and gains 0.56 e)", "closest_of_those_metals": "Zn–Zn at 2.42 Å, against 3.19 in the perfect film"}}, "end_over_the_start_eV": {"r²SCAN": 0.93, "HSE06": 0.93, "DD-PBE0": 1.0, "HISS": 1.11, "HSE06, relaxed": 0.93}, "barrier_eV": {"r²SCAN": 1.48, "HSE06": 1.54, "DD-PBE0": 1.63, "HISS": 1.78, "HSE06, relaxed": 1.54}, "barrier's_range_across_methods": {"eV": 0.31, "percent_of_their_mean": 19}, "repeats": [{"method": "Exact exchange with RPA correlation in our DFT code, on r²SCAN's orbitals, with a screening cutoff of 200 eV and at the same k-point and structures. The program warns of so coarse a mesh, but in one InGaZnO₄ cell a 2×2×2 one moved a level and two barriers by under 0.01 eV (about 1% of a barrier).", "barrier_eV": 1.75}], "zero-point_change_eV": -0.09, "rates": {"100 °C": {"prefactor_THz": 830.0, "log10_of_the_rate_per_second": {"r²SCAN": -5.0, "HSE06": -5.9, "DD-PBE0": -7.1, "HISS": -9.1, "HSE06, relaxed": -5.8}, "range_in_decades": 4.1, "H's_rate_over_D's": 4.1}, "250 °C": {"prefactor_THz": 250.0, "log10_of_the_rate_per_second": {"r²SCAN": 0.2, "HSE06": -0.4, "DD-PBE0": -1.3, "HISS": -2.8, "HSE06, relaxed": -0.4}, "range_in_decades": 2.9, "H's_rate_over_D's": 2.3}, "400 °C": {"prefactor_THz": 160.0, "log10_of_the_rate_per_second": {"r²SCAN": 3.2, "HSE06": 2.7, "DD-PBE0": 2.0, "HISS": 0.9, "HSE06, relaxed": 2.7}, "range_in_decades": 2.3, "H's_rate_over_D's": 1.9}}}, {"hop": "from H on metal to a hydroxyl", "saddles_on_the_way": 1, "H_moves_Å": [1.7], "film's_change": {"furthest_move": "Ga by 0.71 Å", "move_over_0.5_Å": "1 Ga and 2 O", "bonds_broken": "3 Zn–O", "bonds_made": "1 Ga–O and 1 Zn–O"}, "saddle": {"its_unstable_mode_moves_most": "H", "hydrogen": [{"nearest_O_Å": 1.374, "next_O_Å": 2.73, "between_those_O_Å": 2.87, "nearest_O's_metals": "Ga at 1.87 Å (4 O), Ga at 1.87 Å (4 O)", "its_metals": "Zn at 1.80 Å (3 O), Zn at 2.22 Å (4 O)", "Bader_charge_e": 0.09}], "atoms_within_3.5_Å_of_the_moving_H_xyz": "H 0.00 0.00 0.00; O -0.38 1.31 0.16; Zn 1.66 -0.66 -0.22; Zn -0.40 -2.08 -0.66; Ga 0.06 1.85 -1.57; Ga -0.76 1.40 1.99; O 1.77 1.15 -1.73; O -1.87 -0.02 2.09; O -1.12 1.15 -2.81; O 3.05 0.58 0.95; O 0.83 1.35 2.88; O -2.04 -2.05 -1.72; Ga -2.91 -1.34 1.34; O -1.77 -2.78 1.13", "imaginary_wavenumber_cm⁻¹": 1224}, "end": {"hydrogen_is": "a hydroxyl", "hydrogen": [{"nearest_O_Å": 0.982, "next_O_Å": 2.38, "between_those_O_Å": 2.68, "nearest_O's_metals": "Ga at 1.91 Å (4 O), Ga at 2.06 Å (5 O)", "Bader_charge_e": 0.56}], "trapped_electrons": {"of_the_highest_filled_level": "Zn with 3 O has 23% (and gains 0.59 e), Zn with 3 O has 22% (and gains 0.59 e)", "closest_of_those_metals": "Zn–Zn at 2.39 Å, against 3.19 in the perfect film"}}, "end_over_the_start_eV": {"r²SCAN": 0.74, "HSE06": 0.77, "DD-PBE0": 0.82, "HISS": 0.94, "HSE06, relaxed": 0.76}, "barrier_eV": {"r²SCAN": 1.49, "HSE06": 1.58, "DD-PBE0": 1.69, "HISS": 1.87, "HSE06, relaxed": 1.58}, "barrier's_range_across_methods": {"eV": 0.39, "percent_of_their_mean": 24}, "zero-point_change_eV": -0.1, "rates": {"100 °C": {"prefactor_THz": 14000.0, "log10_of_the_rate_per_second": {"r²SCAN": -3.9, "HSE06": -5.2, "DD-PBE0": -6.7, "HISS": -9.1, "HSE06, relaxed": -5.2}, "range_in_decades": 5.2, "H's_rate_over_D's": 3.6}, "250 °C": {"prefactor_THz": 4600.0, "log10_of_the_rate_per_second": {"r²SCAN": 1.3, "HSE06": 0.4, "DD-PBE0": -0.6, "HISS": -2.4, "HSE06, relaxed": 0.5}, "range_in_decades": 3.7, "H's_rate_over_D's": 2.1}, "400 °C": {"prefactor_THz": 3000.0, "log10_of_the_rate_per_second": {"r²SCAN": 4.3, "HSE06": 3.6, "DD-PBE0": 2.8, "HISS": 1.5, "HSE06, relaxed": 3.7}, "range_in_decades": 2.9, "H's_rate_over_D's": 1.8}}, "notes": ["Its prefactor is unusually large, as the modes are much softer at the saddle. The harmonic rate may be too high."]}, {"hop": "H moves among the metals", "saddles_on_the_way": 1, "H_moves_Å": [3.91], "film's_change": {"furthest_move": "O by 0.72 Å", "move_over_0.5_Å": "2 O and 2 Zn", "bonds_broken": "1 Ga–O and 2 Zn–O", "bonds_made": "2 Zn–O"}, "saddle": {"its_unstable_mode_moves_most": "H", "hydrogen": [{"nearest_O_Å": 2.433, "its_metals": "Zn at 1.66 Å (3 O), Ga at 2.09 Å (4 O), Zn at 2.09 Å (4 O)", "Bader_charge_e": -0.46}], "atoms_within_3.5_Å_of_the_moving_H_xyz": "H 0.00 0.00 0.00; Zn 0.03 0.60 1.55; Ga 1.61 -1.28 0.35; Zn -0.86 -1.03 -1.61; O 0.91 -1.82 -1.33; O 0.76 -1.12 2.11; O -0.72 2.31 0.68; O -1.13 1.00 -2.06; Ga 0.06 2.61 -1.09; O 2.87 0.01 0.07; O -2.02 -2.13 -0.35", "imaginary_wavenumber_cm⁻¹": 91}, "end": {"hydrogen_is": "H on metal", "hydrogen": [{"nearest_O_Å": 2.484, "its_metals": "Ga at 1.59 Å (4 O)", "Bader_charge_e": -0.43}]}, "end_over_the_start_eV": {"r²SCAN": 1.79, "HSE06": 1.78, "DD-PBE0": 1.76, "HISS": 1.72, "HSE06, relaxed": 1.78}, "barrier_eV": {"r²SCAN": 2.31, "HSE06": 2.4, "DD-PBE0": 2.41, "HISS": 2.51, "HSE06, relaxed": 2.4}, "barrier's_range_across_methods": {"eV": 0.2, "percent_of_their_mean": 8}, "zero-point_change_eV": -0.03, "rates": {"100 °C": {"prefactor_THz": 110.0, "log10_of_the_rate_per_second": {"r²SCAN": -17.2, "HSE06": -18.3, "DD-PBE0": -18.6, "HISS": -19.9, "HSE06, relaxed": -18.4}, "range_in_decades": 2.7, "H's_rate_over_D's": 1.2}, "250 °C": {"prefactor_THz": 98.0, "log10_of_the_rate_per_second": {"r²SCAN": -8.3, "HSE06": -9.1, "DD-PBE0": -9.3, "HISS": -10.2, "HSE06, relaxed": -9.1}, "range_in_decades": 1.9, "H's_rate_over_D's": 1.1}, "400 °C": {"prefactor_THz": 94.0, "log10_of_the_rate_per_second": {"r²SCAN": -3.3, "HSE06": -4.0, "DD-PBE0": -4.1, "HISS": -4.8, "HSE06, relaxed": -4.0}, "range_in_decades": 1.5, "H's_rate_over_D's": 1.1}}}]}], "note_on_the_runs": "A run of rough relaxations has up to four, with the time of all and the steps of the longest.", "run_times": ["rough r²SCAN relaxations of a search, in our DFT code, 9 runs (162 atoms): 422 to 1,729 s each on 4 vCPUs (AMD EPYC, Intel Xeon).", "rough r²SCAN bands, with their saddles and descents, in our DFT code, 18 runs (162 atoms): 604 to 4,044 s each on 4 vCPUs (AMD EPYC, Intel Xeon).", "r²SCAN saddle search and single point, in our DFT code, 3 runs (162 atoms): 311 to 736 s each on 8 vCPUs (AMD EPYC, Intel Xeon).", "single points in HSE06, DD-PBE0, HISS, with the search for lower states, in our DFT code, 6 runs (162 atoms): 40 to 67 s each on one H100.", "HSE06 saddle search and single point, in our DFT code, 3 runs (162 atoms): 28 to 34 s each on one H100.", "r²SCAN relaxation and single point, in our DFT code, 3 runs (162 atoms): 191 to 420 s each on 8 vCPUs (AMD EPYC, Intel Xeon).", "HSE06 relaxation and single point, in our DFT code, 3 runs (162 atoms): 23 to 30 s each on one H100.", "the whole cell's rough r²SCAN force constants, by finite differences, in our DFT code, 4 runs (162 atoms): 165 to 208 s each on one H100.", "single point with r²SCAN, then the RPA, in our DFT code, 2 runs (162 atoms): 80 to 88 s each on one H100."]}